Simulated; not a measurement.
{"formula": "La3ON2", "space_group": "P-3m1", "property": "orbital make-up of the electronic states", "method": {"name": "r²SCAN, with Löwdin's projections of the states", "program": "our DFT code", "known_error": "In our tests on 61 crystals, our DFT code and VASP agreed within 0.05 eV on a centre and 1 point on a share nine times in ten, but another choice of orbitals often changes a share by 10 to 60% of itself, and typically moves a centre by 0.1 eV, or by 0.3 for an early metal's d and 0.7 for a metal's p."}, "notes": ["Our DFT code projects the states on free atoms' orbitals, made orthogonal by Löwdin's method, and our own script averages over energy, so counts and shares are approximate.", "A shell's centre is the mean energy of the middle 80% of its filled states, over all its element's atoms, and its marks are the means around their 10% and 90% points. Its count includes its share of the bonds, so a formally empty shell has one too.", "What a shell has below the lowest energy that is counted, as in the 2s bands of N, O and F, is left out, so its count can be short.", "Energies are from the Fermi level, and states are counted down to −12 eV. A shell may have gaps between its marks, so its centre is a mean and needn't be a level. Weight in a distant band can pull a mark far out, and the centre too.", "Densities of states are of both spins, and are converged to about 5%, except beside narrow peaks and in dips. Those at the Fermi level are averaged over about 0.1 eV, so beside a steep edge they take in its tail.", "The rest of the states lies in shells that aren't named, such as most elements' outer s, or in no orbital, as between the atoms. Most metals' empty p shells aren't projected on, so their neighbours' counts and shares take in part of that weight.", "The d shell of La is wide enough to take in part of the neighbours' states, so its weight in the filled states and at the Fermi level can be too high.", "The f shell of La is empty in the free atom, so its count is mixed in from other states, and its weight in the filled states and at the Fermi level depends much on the projection."], "values": {"filled_shells": {"La 5d": {"electrons_per_atom": 1.5, "centre_eV": -2.87, "lower_mark_eV": -4.9, "upper_mark_eV": -0.5}, "La 4f": {"electrons_per_atom": 0.2, "centre_eV": -2.76, "lower_mark_eV": -4.6, "upper_mark_eV": -1.0}, "N 2p": {"electrons_per_atom": 3.9, "centre_eV": -2.71, "lower_mark_eV": -3.6, "upper_mark_eV": -2.1}, "O 2p": {"electrons_per_atom": 4.8, "centre_eV": -4.77, "lower_mark_eV": -5.0, "upper_mark_eV": -3.6}}, "states_at_the_fermi_level_per_eV_per_atom": 0.22, "mean_states_per_eV_per_atom_in_ranges_from_the_fermi_level": {"−1.5 to 0 eV": 0.11, "−0.3 to 0 eV": 0.19, "0 to 0.3 eV": 0.28, "0 to 1.5 eV": 0.42}, "shares_at_the_fermi_level_percent": {"La 5d": 79, "La 4f": 12, "N 2p": 6, "O 2p": 2, "the rest": 2}, "states_at_the_fermi_level_per_eV_per_atom_of_its_element": {"La 5d": 0.34, "La 4f": 0.051, "N 2p": 0.037, "O 2p": 0.024}}, "structure": {"cell": {"a": 3.711, "c": 9.1}, "sites": [["La", "1a", 0, 0, 0], ["La", "2d", "1/3", "2/3", 0.3279], ["N", "2d", "1/3", "2/3", 0.8223], ["O", "1b", 0, 0, 0.5]], "relaxed_in": "r²SCAN", "starting_structure": "a guess, made by putting other elements into a known structure and scaling its cell"}, "ground_state": {"method": "r²SCAN", "program": "our DFT code", "energy_above_hull_meV_per_atom": 0, "magnetic_order": "none"}, "notes_on_the_results": {"notes": ["Within 1.5 eV of the Fermi level the density of states, per eV and atom and averaged over about 0.1 eV, is highest (0.57) at +1.00 eV. Unaveraged, it is under 0.002, as in a gap or a very light band, from about −1.65 to −1.25 eV."]}, "run_times": {"this_property": ["Our DFT code, r²SCAN single point with density of states (6 atoms, 484 k-points, 3,200-point k-mesh for the density of states): 8 s on 16 vCPUs (AMD EPYC)."]}}